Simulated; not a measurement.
{"formula": "Na3TmI6", "space_group": "C2", "property": "Bader charges", "method": {"name": "r²SCAN+rVV10, with Bader's analysis of the density", "program": "our DFT code", "known_error": "In our tests on ten compounds of lanthanides with 4f in the core, our DFT code's charge on the lanthanide was 0.03 to 0.08 e higher than VASP's, and no other element's differed by more."}, "notes": ["A Bader charge is not an oxidation state: in a salt it's usually smaller, and in an alloy it also counts how the atoms share the space.", "Our own script averages the atoms' charges, and gives any maximum of the density on a bond between two like atoms of a non-metal or metalloid to those atoms.", "The values leave out spin–orbit coupling.", "The remaining notes are on the crystal's structure and ground state.", "Tm is calculated as trivalent, with its 4f electrons held in the core, so their moment and levels are left out. Its PAW file is pslibrary's, regenerated with an added f projector that was set by agreement with VASP.", "Tm's empty 4f level may really lie below the conduction band, and narrow the gap.", "The gap in r²SCAN+rVV10 is usually too narrow, unless a real 4f level lies inside it.", "With spin–orbit coupling a gap in r²SCAN+rVV10 is usually too narrow, so it needn't be nearer the real one than the gap without.", "The ground state's values with spin–orbit coupling are our DFT code's without it, plus the changes that VASP finds in r²SCAN, since our DFT code can't add it with our PAW files that hold 4f electrons in the core."], "caution": "The crystal's structure or ground state is in some doubt; see the notes after the results.", "values": {"mean_charges_e": {"Na": 0.86, "Tm": 1.93, "I": -0.75}, "mean_basin_volumes_Å3": {"Na": 10.0, "Tm": 15.9, "I": 53.3}}, "structure": {"cell": {"a": 7.726, "b": 13.296, "c": 7.668, "beta": 110.12}, "sites": [["Na", "2a", 0, 0, 0], ["Na", "2a", 0, 0.3353, 0], ["Na", "2b", 0, 0.8394, 0.5], ["Tm", "2a", 0, 0.6672, 0], ["I", "4c", 0.242, 0.8249, 0.2457], ["I", "4c", 0.2341, 0.6673, 0.7596], ["I", "4c", 0.2413, 0.5098, 0.2455]], "relaxed_in": "r²SCAN+rVV10", "starting_structure": "a guess, made by putting other elements into another crystal's structure, and relaxing or resizing it with learned potentials"}, "ground_state": {"method": "r²SCAN+rVV10", "program": "our DFT code", "energy_above_hull_meV_per_atom": 11, "magnetic_order_without_4f_moments": "none"}, "notes_on_the_results": {"notes": ["The remaining notes are on the crystal's structure and ground state.", "The ground state's band edges weren't searched for again with spin–orbit coupling, so its gap with that may be too wide."]}, "run_times": {"this_property": ["Our DFT code, r²SCAN+rVV10 single point with Bader charges (10 atoms, 5×5×5 k-mesh): 31 s on 16 vCPUs (Intel Xeon)."]}}